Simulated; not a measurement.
{"formula": "KRa4F10", "space_group": "I4/m", "property": "magnetic ground state among collinear orders", "method": {"name": "r²SCAN", "program": "dft", "known_error": "On oxides and halides that come out as metals without a U in our tests, it told rightly whether a magnet has a net moment or is an antiferromagnet in 25 of 44, and gave moments to 32 of 38 that have no magnetic order."}, "notes": ["The moments are spins alone, and a site's is that within a sphere whose radius is about 0.4 of its atom's shortest bond.", "A label such as F1 counts that element's sites, in the structure's order.", "The values with spin–orbit coupling rest on a further run, with no atom moved and the spins started along c. All the others leave it out.", "Nearly all the compounds of Ra from which the hull is built are copies of like elements' compounds, so a missing competing phase is likelier than usual.", "r²SCAN can give a metal moments that are too large, or that the real one lacks, and can choose the wrong order."], "caution": "Some of these results are doubtful; see the notes after them.", "structure": {"cell": {"a": 10.05, "c": 6.359}, "sites": [["K", "2a", 0, 0, 0], ["Ra", "8h", 0.2008, 0.3984, 0], ["F", "4d", 0, 0.5, 0.25], ["F", "16i", 0.0993, 0.2057, 0.2537]], "relaxed_in": "r²SCAN", "starting_structure": "a guess, made by putting other elements into another crystal's structure, with its cell estimated from like compounds, by learned potentials and a fit to DFT's volumes"}, "values": {"magnetic_order": "ferromagnetic", "kind_of_order_is_decided_in_this_method": false, "net_moment_μB_per_formula_unit": 1.0, "magnetisation_T": 0.036, "site_moments_μB": {"F1": 0.03, "F2": 0.11}, "spin_polarisation_at_fermi_level_percent": -99, "whole_band_gap_of_the_insulating_spin_eV": 7.04, "with_spin_orbit": {"net_spin_moment_μB_per_formula_unit": 0.67}, "without_it_on_the_same_k_points": {"net_spin_moment_μB_per_formula_unit": 1.0}, "list_of_orders": [{"order": "parallel spins", "energy_meV_per_magnetic_atom": 0}, {"order": "no moments", "energy_meV_per_magnetic_atom": 7.1}]}, "ground_state": {"method": "r²SCAN", "program": "dft", "energy_above_hull_meV_per_atom": 52}, "notes_on_the_results": {"notes": ["By their coarse meshes of k-points, the list's energies can be several meV off.", "The polarisation is averaged over about 0.1 eV, and is negative since it favours the minority spin.", "The magnetic order is undecided, since a rougher run with opposed spins, which are slight within the atomic spheres, ended near or below parallel spins and wasn't followed up. The values are for the lowest of the other states.", "No state is clearly lower than this one, of those found from seven collinear starts. The list's distances and energies, per magnetic atom, are from rougher runs with fewer k-points, on the structure relaxed from parallel spins. With the full k-points, and relaxed only where that promised a gain, the best other state lies 7.1 meV per magnetic atom higher. One rougher run, whose opposed spins are slight within the atomic spheres, ended 3.2 meV per magnetic atom above parallel spins, and isn't counted among the other states. So parallel spins may lead by less or not at all. The atoms that count as magnetic here are 4/5 of the F.", "The ground state's Fermi level lies less than 0.1 eV below a gap of about 6.8 eV, with 1 hole between them for every 15 atoms. It is a half-metal, with its gap in the majority spin. The crystal's carriers and moments are those of holes in its anions' p bands. A functional without exact exchange spreads such holes too far, and so can a hybrid on the same symmetric structure. A real crystal would probably trap them, on single anions or in bonds between two, and not be a magnetic metal."]}}